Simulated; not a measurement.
{"title": "H dissolved in Re, between its sites and at its vacancies", "series": ["H in elemental metals, at vacancies", "H in elemental metals, between the sites", "Light impurities in Re, at vacancies", "Light impurities in Re, between the sites"], "method": "Plane-wave PAW DFT in VASP 6.6.1, in a neutral periodic cell of the ideal crystal, of fixed size, with no spin–orbit coupling. The supercells have no spin, though PBEsol tested the guest's main structures for a moment. The learned potentials PET-OMat-S 1.0 and PET-MAD-S 1.6 proposed structures and shaped the optimiser's steps, and give none of the values. r²SCAN relaxed them with quicker settings: a coarse 2×2×2 k-mesh, a smearing of 0.2 eV, a cutoff of 400 eV, and softer PAW datasets, some with fewer semicore shells. Those also gave the guest's force constants, by central differences with the host held still. Its final energies are single points at 500 eV, with the recommended or harder datasets, on a 5×5×5 mesh in the coarse mesh's density (Harris's energy), extrapolated from a smearing of 0.1 eV to none. For those each structure was given any symmetry that it had within 0.1 Å, and stretched to those datasets' lattice, which was relaxed at 800 eV. r²SCAN+rVV10, PBEsol and RPBE gave single points at those structures on the coarse mesh, stretched to each one's own lattice (for r²SCAN+rVV10 only to first order, by the pressure), and take r²SCAN's correction for the mesh and its force constants. Each relaxed its own gases and elements.", "search": "Each potential relaxed the guest from starts all over the crystal and within 2.8 Å of each vacancy, and shook the lowest forms. r²SCAN screened the unlike low ones by single points, and relaxed the likeliest. A lower form can be missed, and the guest meets no other defect or guest. Twenty random cases were searched again, harder and from another seed but with the same potentials. They gave no lower interstitial, and one trap that was 0.04 eV lower. ", "definitions": "A solution energy is that of putting one guest atom in the crystal, in the lowest form found, and is positive where that costs energy. It's static unless it has the zero-point energies, of the guest and the gas alone. At a vacancy the guest may take the empty site or lie beside it, and the removed atom joins the host. A binding energy is that gained when an interstitial guest meets a vacancy that is already there. A solubility is the guests per host atom in equilibrium with 1 bar of each named gas, for an ideal gas and guests that don't meet. Above about −2 it only says how far the guest's activity must fall for the solution to be dilute, and any compound that the guest forms with the host would cap it. Values at a temperature count the guest's own harmonic vibrations and its equivalent places, but not the host's vibrations, expansion, melting or changes of phase, which can be worth a decade or two. A relaxation volume is the defect's swelling of the crystal at a fixed shape: the rise in the cell's pressure times its volume, over the bulk modulus for an even scaling of the perfect crystal. A free crystal's can differ much where the crystal is anisotropic or its atoms shift under pressure, and a small one even in sign. The strain energy is roughly what the even swelling would release, and hasn't been taken off.", "known_errors": "The main method was set against measurements of hydrogen in metals: 12 heats of solution were off by 24% on average (0.11 eV, at worst 0.29, and 4 too high), and their changes between hosts by 29%, with the right sign in 52 of the 53 large ones; 4 solubilities were off by 0.6 decades on average (at worst 0.8, and 1 too high); 6 vacancies' binding or dissociation energies were off by 10% on average (0.07 eV, at worst 0.13, and 4 too high), and their changes between hosts by 17%, with the right sign in 13 of the 13 large ones. That met our marks for the heats of solution, solubilities and vacancies' binding or dissociation energies. Any other quantity here is unchecked. In tests, a still finer mesh moved solution and binding energies by up to 0.07 eV (6%) in eight cases, harder datasets at 600 eV by up to 0.04 eV (1%) in six, and a self-consistent density moved five solution energies by up to 0.03 eV (1%). Seventeen metals' vacancies were within 3% of a second program's. The fine mesh's own correction can be 0.6 eV (20 to 60%), so the other methods, which borrow it, aren't wholly independent. The cell's size wasn't tested. Relaxation volumes come from the coarse mesh, and were up to 12% off for five interstitials, and probably about 20% for copper's vacancy, though one doubtful test gave 50%.", "host": {"name": "Re", "structure": "hexagonal close-packed", "space_group": "P6_3/mmc (194)", "r²SCAN lattice constants, Å": [2.765, 2.765, 4.474], "r²SCAN bulk modulus, under a uniform stretch with no relaxation, GPa": 389, "supercell": "96 sites, about 11 Å or more from their images"}, "forms": {"as an interstitial": {"solution energy, eV": {"from H₂ gas": {"static": {"r²SCAN": 0.12, "r²SCAN+rVV10": 0.08, "PBEsol": -0.05, "RPBE": 0.29}, "with zero-point energies": {"r²SCAN": 0.15, "r²SCAN+rVV10": 0.11, "PBEsol": -0.01, "RPBE": 0.33}}}, "agreement": "r²SCAN, r²SCAN+rVV10, PBEsol and RPBE put the static solution energy from H₂ gas from -0.05 to 0.29 eV, a spread of 283% of r²SCAN's value, and differ on its sign.", "log₁₀ of the solubility in this form": {"under H₂": {"100 °C": {"r²SCAN": -4.7, "r²SCAN+rVV10": -4.2, "PBEsol": -2.6, "RPBE": -7.2}, "400 °C": {"r²SCAN": -4.1, "r²SCAN+rVV10": -3.8, "PBEsol": -2.9, "RPBE": -5.5}, "800 °C": {"r²SCAN": -3.8, "r²SCAN+rVV10": -3.6, "PBEsol": -3.1, "RPBE": -4.7}}}, "r²SCAN's lowest form": {"form": "The guest lies 1.95 Å from the nearest site, which is one of Re.", "guest's nearest atoms' distances, Å": {"Re": [1.99, 1.99, 1.99, 1.99, 1.99, 1.99]}, "guest's Bader charge, e": -0.32, "guest's Bader volume, Å³": 2.7, "quanta of the guest's vibrations, meV": [91, 120, 120], "relaxation volume, Å³": 1.8, "strain energy of the fixed cell, eV": 0.0, "atoms around the guest (x y z from it, Å)": "Re 0.00 1.63 -1.15; Re -1.41 -0.81 -1.15; Re 1.41 -0.81 -1.15; Re -1.41 0.81 1.15; Re 1.41 0.81 1.15; Re 0.00 -1.63 1.15; Re -2.77 1.60 -1.12; Re 2.77 1.60 -1.12; Re 0.00 -3.19 -1.12; Re 0.00 3.19 1.12; Re 2.77 -1.60 1.12; Re -2.77 -1.60 1.12"}}, "at a vacancy": {"lone vacancy's formation energy, eV": {"r²SCAN": 3.2, "r²SCAN+rVV10": 3.37, "PBEsol": 3.47, "RPBE": 3.1}, "solution energy, with the making of the vacancy, eV": {"from H₂ gas": {"static": {"r²SCAN": 2.91, "r²SCAN+rVV10": 3.03, "PBEsol": 3.02, "RPBE": 2.97}, "with zero-point energies": {"r²SCAN": 2.97, "r²SCAN+rVV10": 3.09, "PBEsol": 3.09, "RPBE": 3.04}}}, "binding energy, eV": {"static": {"r²SCAN": 0.41, "r²SCAN+rVV10": 0.42, "PBEsol": 0.41, "RPBE": 0.42}, "with zero-point energies": {"r²SCAN": 0.38, "r²SCAN+rVV10": 0.39, "PBEsol": 0.37, "RPBE": 0.38}}, "agreement": "r²SCAN, r²SCAN+rVV10, PBEsol and RPBE put the static binding energy from 0.41 to 0.42 eV, a spread of 2% of r²SCAN's value.", "log₁₀ of the vacancies per host atom that would trap half of the guests": {"100 °C": {"r²SCAN": -5.4, "r²SCAN+rVV10": -5.5, "PBEsol": -5.3, "RPBE": -5.5}, "400 °C": {"r²SCAN": -3.0, "r²SCAN+rVV10": -3.1, "PBEsol": -3.0, "RPBE": -3.1}, "800 °C": {"r²SCAN": -1.9, "r²SCAN+rVV10": -2.0, "PBEsol": -1.9, "RPBE": -2.0}}, "log₁₀ of the solubility in this form, with vacancies in equilibrium": {"under H₂": {"100 °C": {"r²SCAN": -42.6, "r²SCAN+rVV10": -44.3, "PBEsol": -44.2, "RPBE": -43.5}, "400 °C": {"r²SCAN": -25.0, "r²SCAN+rVV10": -26.0, "PBEsol": -25.9, "RPBE": -25.6}, "800 °C": {"r²SCAN": -16.9, "r²SCAN+rVV10": -17.5, "PBEsol": -17.5, "RPBE": -17.2}}}, "in r²SCAN": {"form": "The guest lies 1.2 Å from the nearest site, which is one of Re. Site with no atom of its own within 0.7 Å: Re (1.2 Å from the guest).", "guest's nearest atoms' distances, Å": {"Re": [1.91, 1.91, 1.91]}, "guest's Bader charge, e": -0.29, "guest's Bader volume, Å³": 4.3, "quanta of the guest's vibrations, meV": [124, 124, 148], "relaxation volume, Å³": -3.1, "strain energy of the fixed cell, eV": 0.01, "atoms around the guest (x y z from it, Å)": "Re 1.39 -0.80 -1.03; Re -1.39 -0.80 -1.03; Re 0.00 1.60 -1.03; Re 2.76 -0.03 1.22; Re -2.76 -0.03 1.22; Re -1.35 2.40 1.22; Re 1.35 2.40 1.22; Re 1.40 -2.37 1.22; Re -1.40 -2.37 1.22; Re 2.76 1.59 -1.02; Re -2.76 1.59 -1.02; Re 0.00 -3.19 -1.02; Re 0.00 0.00 -3.35"}}}, "run_times": ["a perfect crystal, relaxed in r²SCAN in VASP, 3 runs (2 atoms): 370 to 616 s each on 32 vCPUs (AMD EPYC).", "a perfect crystal, relaxed in PBEsol in VASP, 2 runs (2 atoms): 94 to 211 s each on 32 vCPUs (AMD EPYC, Intel Xeon).", "a perfect crystal, relaxed in RPBE in VASP, 2 runs (2 atoms): 119 to 261 s each on 32 vCPUs (AMD EPYC).", "a perfect crystal, relaxed in r²SCAN+rVV10 in VASP, 2 runs (2 atoms): 210 to 785 s each on 32 vCPUs (AMD EPYC).", "a reference gas, relaxed in r²SCAN in VASP, with its vibrations (2 atoms): 197 s on 16 vCPUs (AMD EPYC).", "a reference gas, relaxed in PBEsol in VASP, with its vibrations (2 atoms): 195 s on 16 vCPUs (AMD EPYC).", "a reference gas, relaxed in RPBE in VASP, with its vibrations (2 atoms): 90 s on 16 vCPUs (AMD EPYC).", "a reference gas, relaxed in r²SCAN+rVV10 in VASP, with its vibrations (2 atoms): 550 s on 16 vCPUs (AMD EPYC).", "single points in r²SCAN and r²SCAN+rVV10 in VASP, with Bader charges by critic2, and r²SCAN's levels on the fine mesh, 6 runs (95 to 97 atoms): 4,571 to 12,842 s each on 32 vCPUs (AMD EPYC).", "a PBEsol single point in VASP, on the coarse mesh, 6 runs (95 to 97 atoms): 863 to 1,451 s each on 16 vCPUs (AMD EPYC).", "a RPBE single point in VASP, on the coarse mesh, 6 runs (95 to 97 atoms): 931 to 1,778 s each on 16 vCPUs (AMD EPYC, Intel Xeon).", "a search for forms and paths with the learned potential PET-OMat-S 1.0, which only proposes structures (97 atoms): 240 s on 8 vCPUs (Intel Xeon).", "a search for forms and paths with the learned potential PET-MAD-S 1.6, which only proposes structures (97 atoms): 352 s on 8 vCPUs (Intel Xeon).", "the choice of the next runs, with any further paths from the learned potential PET-OMat-S 1.0, 3 runs: 2 to 3 s each on 4 vCPUs (AMD EPYC).", "a r²SCAN single point in VASP, to screen a proposed structure, 12 runs (96 to 97 atoms): 790 to 4,326 s each on 16 vCPUs (AMD EPYC, Intel Xeon).", "a r²SCAN relaxation in VASP, with the guest's force constants, 4 runs (96 to 97 atoms): 2,881 to 5,523 s each on 32 vCPUs (AMD EPYC).", "a r²SCAN search for a saddle in VASP, with the guest's force constants and a descent to its ends, 2 runs (97 atoms): 4,538 to 5,721 s each on 32 vCPUs (AMD EPYC, Intel Xeon).", "PBEsol single points in VASP, with and without spin, 3 runs (96 to 97 atoms): 2,550 to 2,899 s each on 16 vCPUs (AMD EPYC).", "a search for single sites' forms with the learned potential PET-MAD-S 1.6, which only proposes structures (95 atoms): 303 s on 4 vCPUs (AMD EPYC).", "a search for single sites' forms with the learned potential PET-OMat-S 1.0, which only proposes structures (95 atoms): 158 s on 4 vCPUs (AMD EPYC).", "a r²SCAN relaxation in VASP (95 atoms): 2,554 s on 32 vCPUs (Intel Xeon).", "a search for the guest's forms at a vacancy with the learned potential PET-OMat-S 1.0, which only proposes structures (96 atoms): 148 s on 8 vCPUs (AMD EPYC).", "a search for the guest's forms at a vacancy with the learned potential PET-MAD-S 1.6, which only proposes structures (96 atoms): 189 s on 8 vCPUs (Intel Xeon)."]}